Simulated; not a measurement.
{"formula": "CaPdAl3", "space_group": "Pnma", "property": "Bader charges", "method": {"name": "r²SCAN, with Bader's analysis of the density", "program": "our DFT code", "known_error": "In our tests on over 100 crystals, our DFT code's and VASP's mean charges of an element differed by 0.01 e in the median, and by about 0.3 e at most, in perchlorates, where our DFT code's match a calculation with all the electrons."}, "notes": ["Sites are numbered by element in the order of the structure's list, and are given only where an element's atoms differ by 0.05 e or more.", "A Bader charge is not an oxidation state: in a salt it's usually smaller, and in an alloy it also counts how the atoms share the space.", "Our own script averages the atoms' charges, and gives any maximum of the density on a bond between two like atoms of a non-metal or metalloid to those atoms.", "Electrons between the atoms, as in an electride, count as an atom's unless the density has a maximum there."], "structure": {"cell": {"a": 8.34, "b": 4.165, "c": 11.116}, "sites": [["Ca", "4c", 0.1822, 0.25, 0.0072], ["Pd", "4c", 0.119, 0.25, 0.3617], ["Al", "4c", 0.0558, 0.25, 0.5883], ["Al", "4c", 0.3477, 0.25, 0.7221], ["Al", "4c", 0.3944, 0.25, 0.2796]], "relaxed_in": "r²SCAN", "starting_structure": "a guess, made by putting other elements into a known structure and scaling its cell"}, "values": {"mean_charges_e": {"Ca": 1.32, "Pd": -3.57, "Al": 0.75}, "charges_of_unlike_sites_e": {"Al1": 1.06, "Al2": 0.3, "Al3": 0.89}, "mean_basin_volumes_Å3": {"Ca": 14.7, "Pd": 34.0, "Al": 16.0}}, "ground_state": {"method": "r²SCAN", "program": "our DFT code", "energy_above_hull_meV_per_atom": 54, "magnetic_order": "none"}, "run_times": {"this_property": ["Our DFT code, r²SCAN single point with Bader charges (20 atoms, 240 k-points): 27 s on 16 vCPUs (Intel Xeon)."]}}